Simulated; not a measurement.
{"film": "amorphous In₂O₃", "defect": "an added N₂ molecule", "series": "N₂ molecules in amorphous In₂O₃, from site to site", "method": "Plane-wave PAW DFT in our DFT code, at the one k-point (¼, ¼, ¼) and at the film's own fixed lattice. r²SCAN found the structures, with the middle of a smooth cutoff at 330 eV in the searches and then at 540 eV. HSE06, DD-PBE0 and HISS are single points at those structures, at 510 eV. DD-PBE0 has 1/ε∞ = 0.243 of exact exchange, by the film's calculated ε∞, and HISS is a double range-separated hybrid. An even number of electrons was relaxed without spin, and then tested for a lower magnetic state in r²SCAN, but not in the hybrids. \"HSE06, relaxed\" is no single point, but has each structure converged again in HSE06. At each charge DFT relaxed starting structures about the site. Where a first round of those gave a form of the wanted sort, with an even number of electrons, a learned potential proposed more. The lowest form of that sort was taken, which needn't be the lowest in the cell. Where hops were searched, it then settled, step by step, into any lower minimum that it reaches with its charge kept, either over less than 0.2 eV or, if that minimum is no hop away, by a way no higher than its lowest hop. The film wasn't annealed about it. Only whole, neutral N₂ was searched. The first starts lay within about 3.5 Å of the chosen O, and were followed wherever they relaxed to. No dispersion correction was added, which would lower a molecule's energy in the film. Its turning and rattling are treated as harmonic vibrations, which is crude in a wide void. A hop moves the defect by over 1.5 Å, or changes which anions are bonded to each other. It keeps its charge all the way, and in r²SCAN has a barrier back of at least 0.15 eV. Ways on which the charge leaves for a band weren't aimed at, and don't count. A hop may only cross the void that it's in, and leaving that can take several times as much, so the lowest doesn't show how mobile it is. It starts beside its cell's widest void, so the barriers to leaving that are probably higher than those between narrower places. A hop's barrier is r²SCAN's highest saddle over the start, with no zero-point energy or correction for images. Where it has several, those within 0.1 eV of that one were tested too, and some lower ones, as where its prefactor is large. Its rate adds the waiting time over any of them that lengthens the wait by a quarter or more in some method. An untested one may still be the slowest. A rate is along that one way, and counts no time in any minimum but the start. A hop's end may fall further. A single hop may be undone, so these aren't the activation energies of diffusion. Climbing-image nudged elastic bands (NEBs) ran towards the likeliest neighbouring minima. A saddle was sought at each hump, and any that converged was relaxed down both sides, until saddles, or NEBs with no hump, joined the two ends, or a few rounds had run. The lowest hops found are given, with each sort of end in turn. Rates are from harmonic transition-state theory with quantum modes and no thermal expansion, times Skodje and Truhlar's tunnelling factor for a parabolic barrier. A prefactor is one saddle's rate divided by exp(−barrier/kT), so it includes the zero-point energy, which the barrier leaves out. Every method's rate has r²SCAN's prefactor, in which any other mode within 15 cm⁻¹ of zero counts as 15. The modes are the whole cell's, at the lower cutoff. Structures and charges are r²SCAN's. A way that was still unjoined after a few rounds of NEBs was dropped, unless those put it under every joined hop, in which case more were run. In, Ga and Zn count as bonded to O, F or N within 2.65, 2.35 and 2.5 Å, and to Cl within 0.35 more. Two anions are bonded within 2.1 Å, or 2.3 with Cl. A metal's count of O leaves out an added O₂. Its bond to O is broken or made if it passes that length by 0.15 Å on both sides.", "film's_making": "The film is modelled by 7 cubic, periodic and stoichiometric cells of 180 atoms, with no surface and no hydrogen of their own. A learned potential cooled each from a melt, at 30 K/ps from 1,900 to 700 K, at no pressure. Most compositions were cooled more slowly, but those like this one then tend to crystallise. 5 more of this film's cells were dropped for beginning to crystallise. r²SCAN relaxed the cells to zero pressure, though a cube keeps a shear stress of about 1 GPa, and aged them: it put a vacancy (neutral, and +2) or a proton at each O, or a hydride beside each metal atom, relaxed, undid that and relaxed again, and kept any form that was over 0.04 eV lower with no O–O or metal–metal bond. A wider search can still find lower ones. A sputtered or ALD film isn't made so, and its structure may differ.", "known_errors": "At 14 sites of seven such defects in two compositions, r²SCAN's search was repeated with about twice the starts and paths. Two, of F and Cl in an O's place, found lower starts and hadn't ended. Of the others' 14 lowest barriers, eight stayed within 0.05 eV, and six fell, by 3 to 23%, so a lower hop is often missed. Converged again in cells four times as large, in r²SCAN at the lower cutoff, 13 barriers moved by 0.06 eV (root mean square; 4% of their mean), and one of them by about 20%. Another, which moves 26 atoms, didn't converge there. At the same structures, 94 r²SCAN barriers, none of them O₂'s, differed in VASP by 0.05 eV (root mean square; 4% of their mean), and the oxide ion's by 9%. Against the RPA at the same structures, 131 barriers of F, Cl, N₂ and the oxide ion differed by 8% in r²SCAN, 4% in HSE06, 5% in DD-PBE0 and 14% in HISS (root mean squares, over their mean of 1.3 eV). These defects' prefactors weren't tested, and nor was the harmonic approximation.", "lab_check": "We know of no measured barrier or rate that is surely this defect's, so these values are unchecked.", "cell": {"atoms": "In72 O108", "side_Å": 13.45, "film's_density_g/cm³": 6.77}, "site": "cell 6, site 127, an O that was chosen beside its cell's widest void", "charges": [{"charge": "0", "start": {"it_is": "an N₂ molecule", "bonds": ["N–N at 1.093 Å"], "its_anions": [{"atom": "N", "its_metals_(and_how_many_O_each_has)": "none", "Bader_charge_e": 0.0}, {"atom": "N", "its_metals_(and_how_many_O_each_has)": "none", "Bader_charge_e": -0.1}]}, "search": "12 relaxations at neighbouring places, 9 NEBs and 9 saddles, some of which may be the same", "hops": [{"hop": "N₂ moves to another place", "its_move_Å": 3.75, "saddles_on_the_way": 1, "film's_change": {"furthest_move": "N by 4.07 Å", "move_over_0.5_Å": "2 N, 3 O and 1 In", "bonds_broken": "2 In–O", "bonds_made": "4 In–O"}, "saddle": {"its_unstable_mode_moves_most": "N", "bonds": ["N–N at 1.098 Å"], "its_anions": [{"atom": "N", "its_metals_(and_how_many_O_each_has)": "none", "Bader_charge_e": 0.01}, {"atom": "N", "its_metals_(and_how_many_O_each_has)": "none", "Bader_charge_e": -0.09}], "atoms_within_3.5_Å_of_the_moving_N_xyz": "N 0.00 0.00 0.00; N 0.18 1.06 -0.23; O -2.30 -0.40 -0.88; O -0.06 1.06 2.43; In 1.83 0.36 1.93; O 1.06 0.14 -2.50; In -0.93 -0.29 -2.57; O 2.05 -1.53 1.25; In -1.01 2.75 1.81"}, "end": {"it_is": "an N₂ molecule", "bonds": ["N–N at 1.101 Å"], "its_anions": [{"atom": "N", "its_metals_(and_how_many_O_each_has)": "In at 2.41 Å (4 O)", "Bader_charge_e": -0.08}, {"atom": "N", "its_metals_(and_how_many_O_each_has)": "none", "Bader_charge_e": -0.09}]}, "end_over_the_start_eV": {"r²SCAN": 1.48, "HSE06": 1.53, "DD-PBE0": 1.54, "HISS": 1.58, "HSE06, relaxed": 1.53}, "barrier_eV": {"r²SCAN": 1.71, "HSE06": 1.65, "DD-PBE0": 1.66, "HISS": 1.62, "HSE06, relaxed": 1.65}, "barrier's_range_across_methods": {"eV": 0.08, "percent_of_their_mean": 5}, "notes": ["In HISS there is little or no barrier back, so the end wouldn't last.", "It has no rates, as the start or the saddle has another imaginary mode, or the saddle none."]}], "barriers_of_the_other_hops_that_were_found,_in_r²SCAN_at_the_lower_cutoff_eV": [3.43]}], "note_on_the_runs": "A run of rough relaxations has up to four, with the time of all and the steps of the longest.", "run_times": ["rough r²SCAN relaxations of a search, in our DFT code, 3 runs (182 atoms): 754 to 3,377 s each on 4 vCPUs (AMD EPYC, Intel Xeon).", "rough r²SCAN bands, with their saddles and descents, in our DFT code, 9 runs (182 atoms): 274 to 7,181 s each on 4 vCPUs (AMD EPYC, AMD EPYC 9755, Intel Xeon).", "r²SCAN saddle search and single point, in our DFT code (182 atoms): 565 s on 8 vCPUs (AMD EPYC 9755).", "single points in HSE06, DD-PBE0, HISS, with the search for lower states, in our DFT code, 2 runs (182 atoms): 40 to 49 s each on one H100.", "HSE06 saddle search and single point, in our DFT code (182 atoms): 38 s on one H100.", "r²SCAN relaxation and single point, in our DFT code (182 atoms): 353 s on 8 vCPUs (AMD EPYC).", "HSE06 relaxation and single point, in our DFT code (182 atoms): 32 s on one H100.", "the whole cell's rough r²SCAN force constants, by finite differences, in our DFT code, 2 runs (182 atoms): 244 to 280 s each on one H100."]}